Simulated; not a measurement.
{"material": "Cm ScAl₃N₄(010) [wurtzite (11-20)] on I-42d CaGeN₂(100)", "family": "junctions of semiconductors and insulators", "design": {"substrate": "CaGeN2", "film": "ScAl3N4", "fit": 1}, "method": "One abrupt interface between two stoichiometric slabs in vacuum, at 0 K, with the film strained to the substrate. Indices are on the axes of each space group's standard setting. Each crystal was relaxed beforehand in r²SCAN+rVV10 in VASP. The learned potential PET-MAD ranked its faces and endings, and with D3 chose the arrangement, and but for magnetic metals and some other magnets set the film's thinning and inner displacements and each slab's far face, which DFT holds as they are. r²SCAN+rVV10 in our DFT code (PAW, 480 eV, dipole correction) relaxed up to 6 Å on each side of the interface, and the same atoms of each slab alone, for up to three pairs of endings. The values are those of the pair with the highest work of separation less the cost of its two cuts, which is the potential's less what the bare slabs gain in DFT. Band edges are those of the unstrained bulk crystals in HSE06, plus any spin–orbit shift from r²SCAN in VASP, lined up by the atoms' potentials in each slab's middle, and followed to the interface along any field there.", "check_against_measurements": {"summary": "The valence offsets were compared with published measurements on 103 pairs, whatever face was measured, and the conduction offsets on 40, many of them derived from measured gaps. They were 0.91 and 0.93 eV off (root mean square). Half of the valence offsets were within 0.38 eV, but 19 missed by over 1 eV, and the worst by 3.9 eV. Sorted afterwards, those with a face that is said to be made neutral by a partly filled plane, or with a warning of a field, did no better than predicting no change, and those with a gap of over 6 eV were about 1.2 eV off. The work and the dipole are unchecked. About a fifth of the library was added after this comparison: most of its magnets, ordered alloys and semimetals, every crystal of over 24 atoms, and those with Pr, Nd or a noble gas.", "properties": {"valence offset": {"bar": "missed, with a mean error in a change of 0.92 eV, against a bar of 0.35 and 1.76 for predicting no change", "least_change_taken_as_resolved": "0.95 eV"}, "conduction offset": {"bar": "missed, with a mean error in a change of 0.70 eV, against a bar of 0.35 and 1.42 for predicting no change", "least_change_taken_as_resolved": "0.95 eV"}}}, "known_limit": "Our DFT code often warns that a k-mesh, which is shifted off Γ, lacks the crystal's symmetry. For 107 bulk crystals with that warning, the HSE06 gaps were within 0.1 eV of VASP's. Its effect on the slabs is untested.", "warnings": ["ScAl₃N₄ is a small ordered cell, which stands for a crystal whose mixed atoms are usually disordered. Its gap and band edges may differ from a random one's by a few tenths of an eV.", "Nothing tests how far the two crystals would react in time, or whether this interface could be grown. Other faces, endings or oxygen contents can give very different values."], "caution": "Some of these results are doubtful; see the notes after them.", "substrate": {"formula": "CaGeN2", "space_group": "I-42d", "lattice_lengths_A": [5.435, 5.435, 7.067], "face": "(100)", "cells_in_the_ending": 1, "outer_planes_before_relaxing": "N, N at 0.4 Å, Ca₂Ge₂ at 1.4 Å, N at 2.3 Å (the cut goes through a plane of N₂, and leaves it partly filled, with N)", "on_the_relaxed_bare_face": "each element's outermost atom lies at a depth of 0.0 Å for N, 0.5 Å for Ca and 0.9 Å for Ge", "hse06_gap_eV": 4.01, "r2scan_rvv10_gap_without_spin_orbit_coupling_eV": 3.28, "spin_orbit_coupling_included": true, "bare_ionisation_energy_eV": 6.19, "bare_electron_affinity_eV": 2.18}, "film": {"formula": "ScAl3N4", "space_group": "Cm", "lattice_lengths_A": [11.554, 3.202, 5.592], "face": "(010)", "cells_in_the_ending": 1, "outer_planes_before_relaxing": "ScAl₃N₄, ScAl₃N₄ at 1.6 Å", "on_the_relaxed_bare_face": "each element's outermost atom lies at a depth of 0.0 Å for Sc, 0.1 Å for N and 0.4 Å for Al", "note": "The lattice lengths are the unstrained crystal's, and the bare levels the strained film's.", "hse06_gap_eV": 5.04, "r2scan_rvv10_gap_without_spin_orbit_coupling_eV": 4.23, "spin_orbit_coupling_included": false, "bare_ionisation_energy_eV": 6.01, "bare_electron_affinity_eV": 0.97}, "fit": "2 cells of ScAl₃N₄(010) on 3 of CaGeN₂(100), with [001] along [010], in 115.2 Å² and 360 atoms; the film is strained by +4.8% and −2.8% in the plane and −0.3% along its normal", "values": {"valence_offset_eV": -0.73, "conduction_offset_eV": 0.3, "work_of_separation_J_per_m2": 1.93, "shortest_distance_across_A": 1.86, "interface_dipole_eV": -0.91, "alignment": "straddling (type I), with the lower conduction edge in CaGeN₂ and the higher valence edge in CaGeN₂"}, "standard_errors": {}, "definitions": {"valence_offset_eV": "The film's valence edge less the substrate's.", "conduction_offset_eV": "The film's conduction edge less the substrate's.", "work_of_separation_J_per_m2": "The energy to part the interface into two relaxed slabs, with the film still strained.", "shortest_distance_across_A": "The shortest distance between an atom of the substrate and one of the film.", "interface_dipole_eV": "How far joining raises the film's levels against the substrate's, from where a common vacuum level puts them."}, "search": ["the learned potential PET-MAD, with D3's dispersion, relaxed 64 placings of 2 pairs of endings, and has a work of separation of 2.02 J/m² for this one", "CaGeN₂ ends, before relaxing and in one cell of its face, in N, N at 0.4 Å, Ca₂Ge₂ at 1.4 Å, N at 2.3 Å (the cut goes through a plane of N₂, and leaves it partly filled, with N)", "ScAl₃N₄ ends, before relaxing and in one cell of its face, in ScAl₃N₄, ScAl₃N₄ at 1.6 Å", "ScAl₃N₄'s indices are on its ordered cell's axes, and its (010) is the (11-20) face of its parent wurtzite"], "other_endings": [], "bonding": "shortest distance across 1.86 Å (Al–N, the film's atom first); contacts within 1.17 times their covalent radii and 0.7 Å of both atoms' shortest: Al–N 3.5 per nm² at 1.86–1.93 Å, N–Ge 1.7 per nm² at 1.90–2.11 Å, Sc–N 1.7 per nm² at 2.02–2.17 Å, N–Ca 5.2 per nm² at 2.35–2.70 Å, Al–Ge 0.9 per nm² at 2.60 Å, Al–Ca 0.9 per nm² at 3.04 Å", "structure": {"cell_A": [[5.435, 0.0, 0.0], [0.0, 21.201, 0.0], [0.0, 0.0, 50.4]], "symbols": "N N Ca Ca Ge Ge N N N N Ca Ca Ge Ge N N N N Ca Ca Ge Ge N N N N Ca Ca Ge Ge N N N N Ca Ca Ge Ge N N N N Ca Ca Ge Ge N N N N Ca Ca Ge Ge N N N N Ca Ca Ge Ge N N N N Ca Ca Ge Ge N N N N Ca Ca Ge Ge N N N N Ca Ca Ge Ge N N N N Ca Ca Ge Ge N N N N Ca Ca Ge Ge N N N N Ca Ca Ge Ge N N N N Ca Ca Ge Ge N N N N Ca Ca Ge Ge N N N N Ca Ca Ge Ge N N N N Ca Ca Ge Ge N N N N Ca Ca Ge Ge N N N N Ca Ca Ge Ge N N N N Ca Ca Ge Ge N N Sc Al Al Al N N N N Sc Al Al Al N N N N Sc Al Al Al N N N N Sc Al Al Al N N N N Sc Al Al Al N N N N Sc Al Al Al N N N N Sc Al Al Al N N N N Sc Al Al Al N N N N Sc Al Al Al N N N N Sc Al Al Al N N N N Sc Al Al Al N N N N Sc Al Al Al N N N N Sc Al Al Al N N N N Sc Al Al Al N N N N Sc Al Al Al N N N N Sc Al Al Al N N N N Sc Al Al Al N N N N Sc Al Al Al N N N N Sc Al Al Al N N N N Sc Al Al Al N N N N Sc Al Al Al N N N N Sc Al Al Al N N N N Sc Al Al Al N N N N Sc Al Al Al N N N N", "substrate_atoms": 168, "positions_from_the_learned_potential_A": [[3.27, 0.06, 6.51], [1.67, 2.83, 6.53], [5.42, 0.14, 7.31], [2.94, 5.05, 7.25], [0.42, 3.28, 7.69], [2.79, 1.56, 7.35], [4.25, 2.61, 8.17], [0.99, 4.64, 8.73], [1.84, 1.24, 8.97], [4.08, 6.22, 9.22], [2.7, 3.45, 10.08], [5.4, 1.64, 10.25], [2.69, 0.03, 10.14], [5.4, 5.35, 10.16], [1.32, 6.24, 11.07], [3.62, 0.81, 11.57], [4.5, 4.35, 11.46], [1.36, 2.65, 11.94], [0.0, 0.0, 12.87], [2.72, 5.3, 12.87], [0.0, 3.53, 12.87], [2.72, 1.77, 12.87], [4.08, 2.65, 13.8], [0.93, 4.42, 14.23], [1.79, 0.88, 14.23], [4.08, 6.18, 14.66], [2.72, 3.53, 15.58], [0.0, 1.77, 15.58], [2.72, 0.0, 15.58], [0.0, 5.3, 15.58], [1.36, 6.18, 16.51], [3.65, 0.88, 16.94], [4.51, 4.42, 16.94], [1.36, 2.65, 17.37], [0.0, 0.0, 18.3], [2.72, 5.3, 18.3], [0.0, 3.53, 18.3], [2.72, 1.77, 18.3], [4.08, 2.65, 19.23], [0.97, 4.29, 19.69], [1.92, 0.66, 19.55], [4.28, 6.29, 20.08], [2.88, 3.8, 21.05], [0.21, 1.74, 20.81], [2.92, 0.09, 21.03], [0.23, 5.44, 20.98], [1.75, 5.99, 21.84], [3.77, 1.36, 22.18], [4.62, 4.86, 22.43], [1.33, 2.77, 22.72], [5.42, 0.29, 23.86], [2.21, 4.84, 24.01], [5.17, 3.4, 23.24], [2.72, 1.85, 23.65], [3.91, 3.07, 24.45], [2.09, 0.69, 24.8], [3.27, 7.13, 6.51], [1.67, 9.9, 6.53], [5.42, 7.21, 7.31], [2.94, 12.11, 7.25], [0.42, 10.35, 7.69], [2.79, 8.63, 7.35], [4.25, 9.68, 8.17], [0.99, 11.71, 8.73], [1.84, 8.3, 8.97], [4.08, 13.29, 9.22], [2.7, 10.51, 10.08], [5.4, 8.71, 10.25], [2.69, 7.1, 10.14], [5.4, 12.41, 10.16], [1.32, 13.31, 11.07], [3.62, 7.87, 11.57], [4.5, 11.42, 11.46], [1.36, 9.72, 11.94], [0.0, 7.07, 12.87], [2.72, 12.37, 12.87], [0.0, 10.6, 12.87], [2.72, 8.83, 12.87], [4.08, 9.72, 13.8], [0.93, 11.48, 14.23], [1.79, 7.95, 14.23], [4.08, 13.25, 14.66], [2.72, 10.6, 15.58], [0.0, 8.83, 15.58], [2.72, 7.07, 15.58], [0.0, 12.37, 15.58], [1.36, 13.25, 16.51], [3.65, 7.95, 16.94], [4.51, 11.48, 16.94], [1.36, 9.72, 17.37], [0.0, 7.07, 18.3], [2.72, 12.37, 18.3], [0.0, 10.6, 18.3], [2.72, 8.83, 18.3], [4.08, 9.72, 19.23], [0.89, 11.44, 19.69], [1.89, 7.77, 19.57], [4.35, 13.61, 20.44], [2.56, 10.54, 21.25], [0.12, 8.68, 20.78], [2.91, 7.15, 21.03], [0.04, 12.3, 21.14], [1.6, 12.84, 22.01], [3.75, 8.37, 22.15], [4.42, 11.37, 22.37], [1.03, 9.36, 22.98], [4.57, 6.98, 24.05], [3.3, 12.14, 24.3], [4.69, 9.74, 23.13], [1.99, 8.69, 24.4], [3.67, 9.56, 24.67], [2.21, 6.91, 24.71], [3.27, 14.2, 6.51], [1.67, 16.96, 6.53], [5.42, 14.28, 7.31], [2.94, 19.18, 7.25], [0.42, 17.42, 7.69], [2.79, 15.7, 7.35], [4.25, 16.75, 8.17], [0.99, 18.77, 8.73], [1.84, 15.37, 8.97], [4.08, 20.36, 9.22], [2.7, 17.58, 10.08], [5.4, 15.78, 10.25], [2.69, 14.16, 10.14], [5.4, 19.48, 10.16], [1.32, 20.38, 11.07], [3.62, 14.94, 11.57], [4.5, 18.48, 11.46], [1.36, 16.78, 11.94], [0.0, 14.13, 12.87], [2.72, 19.43, 12.87], [0.0, 17.67, 12.87], [2.72, 15.9, 12.87], [4.08, 16.78, 13.8], [0.93, 18.55, 14.23], [1.79, 15.02, 14.23], [4.08, 20.32, 14.66], [2.72, 17.67, 15.58], [0.0, 15.9, 15.58], [2.72, 14.13, 15.58], [0.0, 19.43, 15.58], [1.36, 20.32, 16.51], [3.65, 15.02, 16.94], [4.51, 18.55, 16.94], [1.36, 16.78, 17.37], [0.0, 14.13, 18.3], [2.72, 19.43, 18.3], [0.0, 17.67, 18.3], [2.72, 15.9, 18.3], [4.08, 16.78, 19.23], [0.98, 18.39, 19.87], [1.89, 14.64, 19.39], [4.28, 20.3, 20.26], [3.06, 17.81, 21.23], [0.19, 15.86, 20.81], [2.63, 14.09, 21.02], [0.23, 19.51, 21.26], [1.64, 20.43, 22.04], [2.2, 15.64, 21.97], [4.86, 19.18, 23.1], [1.91, 17.22, 24.37], [0.69, 14.37, 23.61], [2.57, 19.64, 24.16], [0.03, 17.61, 23.98], [3.11, 15.88, 23.54], [4.74, 16.42, 22.85], [3.63, 14.37, 24.39], [2.07, 20.12, 43.89], [3.78, 17.66, 43.33], [2.35, 14.94, 43.44], [3.74, 1.69, 43.38], [3.94, 19.44, 43.63], [2.22, 16.75, 43.5], [3.87, 3.44, 43.78], [2.15, 0.86, 43.5], [4.89, 4.25, 42.22], [1.24, 1.6, 42.07], [4.84, 20.13, 42.14], [1.23, 17.5, 42.07], [1.37, 3.55, 42.09], [4.87, 0.95, 42.06], [1.14, 19.4, 42.21], [4.87, 16.96, 42.02], [2.11, 20.18, 40.56], [3.97, 17.59, 40.44], [2.19, 14.84, 40.48], [3.96, 1.61, 40.45], [4.06, 19.52, 40.5], [2.17, 16.86, 40.47], [3.92, 3.51, 40.55], [2.13, 1.09, 40.46], [4.86, 4.3, 38.9], [1.27, 1.69, 38.9], [4.9, 20.15, 38.9], [1.26, 17.51, 38.9], [1.36, 3.63, 38.9], [4.9, 0.97, 38.9], [1.18, 19.41, 38.91], [4.86, 17.01, 38.9], [2.14, 20.2, 37.31], [3.99, 17.59, 37.31], [2.18, 14.85, 37.31], [3.98, 1.61, 37.31], [4.08, 19.53, 37.31], [2.18, 16.87, 37.31], [3.89, 3.51, 37.31], [2.14, 1.11, 37.31], [4.86, 4.3, 35.71], [1.27, 1.69, 35.71], [4.9, 20.15, 35.71], [1.26, 17.51, 35.71], [1.36, 3.63, 35.71], [4.9, 0.97, 35.71], [1.18, 19.41, 35.71], [4.86, 17.01, 35.71], [2.14, 20.2, 34.12], [3.99, 17.59, 34.12], [2.18, 14.85, 34.12], [3.98, 1.61, 34.12], [4.08, 19.53, 34.12], [2.18, 16.87, 34.12], [3.89, 3.51, 34.12], [2.14, 1.11, 34.12], [4.86, 4.3, 32.52], [1.27, 1.69, 32.52], [4.9, 20.15, 32.52], [1.26, 17.51, 32.52], [1.36, 3.63, 32.52], [4.9, 0.97, 32.52], [1.18, 19.41, 32.52], [4.86, 17.01, 32.52], [2.17, 20.2, 30.93], [4.01, 17.58, 30.91], [2.16, 14.86, 30.93], [3.99, 1.62, 30.95], [4.1, 19.5, 30.94], [2.19, 16.86, 30.91], [3.91, 3.52, 30.92], [2.17, 1.1, 30.97], [4.87, 4.32, 29.32], [1.31, 1.69, 29.39], [4.96, 20.16, 29.42], [1.29, 17.51, 29.32], [1.36, 3.62, 29.35], [4.94, 0.93, 29.41], [1.24, 19.42, 29.29], [4.9, 17.0, 29.28], [2.28, 20.22, 27.7], [4.05, 17.6, 27.68], [2.04, 14.84, 27.71], [4.05, 1.58, 27.8], [4.14, 19.46, 27.83], [2.24, 16.83, 27.71], [3.9, 3.46, 27.75], [2.25, 1.09, 27.87], [4.85, 4.1, 26.12], [1.38, 1.62, 26.28], [5.22, 20.24, 26.62], [1.36, 17.54, 26.2], [1.36, 3.53, 26.14], [5.07, 0.82, 26.37], [1.29, 19.39, 26.11], [4.94, 17.14, 25.95], [2.07, 9.52, 43.89], [3.78, 7.06, 43.33], [2.35, 4.34, 43.44], [3.74, 12.29, 43.38], [3.94, 8.84, 43.63], [2.22, 6.15, 43.5], [3.87, 14.04, 43.78], [2.15, 11.46, 43.5], [4.89, 14.85, 42.22], [1.24, 12.2, 42.07], [4.84, 9.53, 42.14], [1.23, 6.9, 42.07], [1.37, 14.15, 42.09], [4.87, 11.55, 42.06], [1.14, 8.79, 42.21], [4.87, 6.36, 42.02], [2.11, 9.58, 40.56], [3.97, 6.99, 40.44], [2.19, 4.24, 40.48], [3.96, 12.21, 40.45], [4.06, 8.92, 40.5], [2.17, 6.26, 40.47], [3.92, 14.11, 40.55], [2.13, 11.69, 40.46], [4.86, 14.9, 38.9], [1.27, 12.29, 38.9], [4.9, 9.55, 38.9], [1.26, 6.91, 38.9], [1.36, 14.23, 38.9], [4.9, 11.57, 38.9], [1.18, 8.81, 38.91], [4.86, 6.41, 38.9], [2.14, 9.6, 37.31], [3.99, 6.99, 37.31], [2.18, 4.25, 37.31], [3.98, 12.21, 37.31], [4.08, 8.93, 37.31], [2.18, 6.27, 37.31], [3.89, 14.11, 37.31], [2.14, 11.71, 37.31], [4.86, 14.9, 35.71], [1.27, 12.29, 35.71], [4.9, 9.55, 35.71], [1.26, 6.91, 35.71], [1.36, 14.23, 35.71], [4.9, 11.57, 35.71], [1.18, 8.81, 35.71], [4.86, 6.41, 35.71], [2.14, 9.6, 34.12], [3.99, 6.99, 34.12], [2.18, 4.25, 34.12], [3.98, 12.21, 34.12], [4.08, 8.93, 34.12], [2.18, 6.27, 34.12], [3.89, 14.11, 34.12], [2.14, 11.71, 34.12], [4.86, 14.9, 32.52], [1.27, 12.29, 32.52], [4.9, 9.55, 32.52], [1.26, 6.91, 32.52], [1.36, 14.23, 32.52], [4.9, 11.57, 32.52], [1.18, 8.81, 32.52], [4.86, 6.41, 32.52], [2.12, 9.58, 30.9], [3.99, 6.99, 30.94], [2.19, 4.26, 30.93], [3.94, 12.21, 30.97], [4.06, 8.93, 30.93], [2.18, 6.27, 30.94], [3.87, 14.11, 30.93], [2.12, 11.69, 30.96], [4.78, 14.89, 29.31], [1.19, 12.29, 29.45], [4.85, 9.53, 29.32], [1.26, 6.9, 29.35], [1.28, 14.22, 29.36], [4.82, 11.57, 29.38], [1.16, 8.82, 29.27], [4.86, 6.43, 29.36], [2.06, 9.59, 27.63], [4.0, 6.93, 27.71], [2.17, 4.21, 27.72], [3.82, 12.24, 27.84], [4.0, 8.9, 27.73], [2.2, 6.24, 27.8], [3.75, 14.12, 27.73], [2.03, 11.7, 27.83], [4.58, 14.99, 26.08], [0.85, 12.46, 26.66], [4.75, 9.72, 26.2], [1.23, 6.9, 26.3], [1.05, 14.2, 26.2], [4.74, 11.6, 26.32], [0.99, 8.89, 26.0], [4.95, 6.19, 26.26]], "relaxed_positions_A": [[3.27, 0.06, 6.51], [1.67, 2.83, 6.53], [5.42, 0.14, 7.31], [2.94, 5.05, 7.25], [0.42, 3.28, 7.69], [2.79, 1.56, 7.35], [4.25, 2.61, 8.17], [0.99, 4.64, 8.73], [1.84, 1.24, 8.97], [4.08, 6.22, 9.22], [2.7, 3.45, 10.08], [5.4, 1.64, 10.25], [2.69, 0.03, 10.14], [5.4, 5.35, 10.16], [1.32, 6.24, 11.07], [3.62, 0.81, 11.57], [4.5, 4.35, 11.46], [1.36, 2.65, 11.94], [0.0, 0.0, 12.87], [2.72, 5.3, 12.87], [0.0, 3.53, 12.87], [2.72, 1.77, 12.87], [4.08, 2.65, 13.8], [0.93, 4.42, 14.23], [1.79, 0.88, 14.23], [4.08, 6.18, 14.66], [2.72, 3.53, 15.58], [0.0, 1.77, 15.58], [2.72, 0.0, 15.58], [0.0, 5.3, 15.58], [1.36, 6.18, 16.51], [3.65, 0.88, 16.94], [4.51, 4.42, 16.94], [1.36, 2.65, 17.37], [0.0, 0.0, 18.3], [2.72, 5.3, 18.3], [0.0, 3.53, 18.3], [2.72, 1.77, 18.3], [4.08, 2.65, 19.23], [0.97, 4.27, 19.7], [1.92, 0.66, 19.55], [4.29, 6.28, 20.08], [2.88, 3.8, 21.05], [0.21, 1.74, 20.8], [2.92, 0.1, 21.02], [0.24, 5.44, 20.98], [1.77, 5.98, 21.83], [3.77, 1.36, 22.19], [4.64, 4.87, 22.45], [1.31, 2.75, 22.72], [5.43, 0.32, 23.86], [2.19, 4.85, 23.98], [5.15, 3.38, 23.23], [2.71, 1.84, 23.66], [3.89, 3.06, 24.45], [2.1, 0.68, 24.82], [3.27, 7.13, 6.51], [1.67, 9.9, 6.53], [5.42, 7.21, 7.31], [2.94, 12.11, 7.25], [0.42, 10.35, 7.69], [2.79, 8.63, 7.35], [4.25, 9.68, 8.17], [0.99, 11.71, 8.73], [1.84, 8.3, 8.97], [4.08, 13.29, 9.22], [2.7, 10.51, 10.08], [5.4, 8.71, 10.25], [2.69, 7.1, 10.14], [5.4, 12.41, 10.16], [1.32, 13.31, 11.07], [3.62, 7.87, 11.57], [4.5, 11.42, 11.46], [1.36, 9.72, 11.94], [0.0, 7.07, 12.87], [2.72, 12.37, 12.87], [0.0, 10.6, 12.87], [2.72, 8.83, 12.87], [4.08, 9.72, 13.8], [0.93, 11.48, 14.23], [1.79, 7.95, 14.23], [4.08, 13.25, 14.66], [2.72, 10.6, 15.58], [0.0, 8.83, 15.58], [2.72, 7.07, 15.58], [0.0, 12.37, 15.58], [1.36, 13.25, 16.51], [3.65, 7.95, 16.94], [4.51, 11.48, 16.94], [1.36, 9.72, 17.37], [0.0, 7.07, 18.3], [2.72, 12.37, 18.3], [0.0, 10.6, 18.3], [2.72, 8.83, 18.3], [4.08, 9.72, 19.23], [0.9, 11.43, 19.69], [1.89, 7.77, 19.57], [4.36, 13.62, 20.45], [2.58, 10.52, 21.23], [0.12, 8.69, 20.78], [2.92, 7.15, 21.03], [0.06, 12.3, 21.14], [1.62, 12.84, 22.02], [3.76, 8.36, 22.16], [4.42, 11.37, 22.36], [1.03, 9.36, 22.98], [4.54, 7.01, 24.09], [3.28, 12.14, 24.26], [4.69, 9.74, 23.14], [1.99, 8.68, 24.4], [3.67, 9.55, 24.67], [2.22, 6.9, 24.73], [3.27, 14.2, 6.51], [1.67, 16.96, 6.53], [5.42, 14.28, 7.31], [2.94, 19.18, 7.25], [0.42, 17.42, 7.69], [2.79, 15.7, 7.35], [4.25, 16.75, 8.17], [0.99, 18.77, 8.73], [1.84, 15.37, 8.97], [4.08, 20.36, 9.22], [2.7, 17.58, 10.08], [5.4, 15.78, 10.25], [2.69, 14.16, 10.14], [5.4, 19.48, 10.16], [1.32, 20.38, 11.07], [3.62, 14.94, 11.57], [4.5, 18.48, 11.46], [1.36, 16.78, 11.94], [0.0, 14.13, 12.87], [2.72, 19.43, 12.87], [0.0, 17.67, 12.87], [2.72, 15.9, 12.87], [4.08, 16.78, 13.8], [0.93, 18.55, 14.23], [1.79, 15.02, 14.23], [4.08, 20.32, 14.66], [2.72, 17.67, 15.58], [0.0, 15.9, 15.58], [2.72, 14.13, 15.58], [0.0, 19.43, 15.58], [1.36, 20.32, 16.51], [3.65, 15.02, 16.94], [4.51, 18.55, 16.94], [1.36, 16.78, 17.37], [0.0, 14.13, 18.3], [2.72, 19.43, 18.3], [0.0, 17.67, 18.3], [2.72, 15.9, 18.3], [4.08, 16.78, 19.23], [0.98, 18.39, 19.88], [1.89, 14.64, 19.39], [4.29, 20.3, 20.26], [3.05, 17.81, 21.22], [0.19, 15.86, 20.79], [2.64, 14.1, 21.02], [0.23, 19.52, 21.27], [1.64, 20.44, 22.03], [2.2, 15.64, 21.97], [4.87, 19.2, 23.12], [1.9, 17.2, 24.37], [0.68, 14.4, 23.6], [2.55, 19.63, 24.14], [0.02, 17.62, 23.98], [3.12, 15.89, 23.53], [4.74, 16.44, 22.84], [3.64, 14.37, 24.39], [2.07, 20.13, 43.92], [3.79, 17.67, 43.36], [2.36, 14.95, 43.47], [3.75, 1.7, 43.41], [3.95, 19.45, 43.66], [2.23, 16.76, 43.53], [3.88, 3.45, 43.81], [2.16, 0.87, 43.53], [4.9, 4.26, 42.25], [1.25, 1.62, 42.1], [4.85, 20.14, 42.17], [1.23, 17.51, 42.1], [1.38, 3.56, 42.11], [4.88, 0.96, 42.09], [1.15, 19.41, 42.24], [4.88, 16.97, 42.05], [2.12, 20.19, 40.59], [3.98, 17.6, 40.47], [2.2, 14.85, 40.51], [3.96, 1.62, 40.48], [4.07, 19.53, 40.52], [2.17, 16.87, 40.5], [3.93, 3.52, 40.58], [2.14, 1.1, 40.48], [4.86, 4.31, 38.93], [1.28, 1.7, 38.93], [4.91, 20.16, 38.93], [1.27, 17.53, 38.93], [1.37, 3.64, 38.93], [4.9, 0.98, 38.93], [1.18, 19.42, 38.93], [4.87, 17.02, 38.93], [2.15, 20.21, 37.34], [4.0, 17.6, 37.34], [2.19, 14.86, 37.34], [3.99, 1.62, 37.34], [4.09, 19.54, 37.34], [2.19, 16.88, 37.34], [3.9, 3.52, 37.34], [2.15, 1.12, 37.34], [4.86, 4.31, 35.74], [1.28, 1.7, 35.74], [4.91, 20.16, 35.74], [1.27, 17.53, 35.74], [1.37, 3.64, 35.74], [4.9, 0.98, 35.74], [1.18, 19.42, 35.74], [4.87, 17.02, 35.74], [2.15, 20.21, 34.15], [4.0, 17.6, 34.15], [2.19, 14.86, 34.15], [3.99, 1.62, 34.15], [4.09, 19.54, 34.15], [2.19, 16.88, 34.15], [3.9, 3.52, 34.15], [2.15, 1.12, 34.15], [4.86, 4.31, 32.55], [1.28, 1.7, 32.55], [4.91, 20.16, 32.55], [1.27, 17.53, 32.55], [1.37, 3.64, 32.55], [4.9, 0.98, 32.55], [1.18, 19.42, 32.55], [4.87, 17.02, 32.55], [2.17, 20.2, 30.95], [4.02, 17.59, 30.93], [2.16, 14.88, 30.95], [4.0, 1.63, 30.98], [4.1, 19.51, 30.96], [2.19, 16.88, 30.93], [3.92, 3.53, 30.94], [2.18, 1.1, 31.0], [4.87, 4.32, 29.32], [1.33, 1.7, 29.42], [4.96, 20.17, 29.43], [1.3, 17.52, 29.33], [1.37, 3.63, 29.37], [4.96, 0.95, 29.44], [1.25, 19.43, 29.3], [4.9, 16.99, 29.3], [2.27, 20.23, 27.69], [4.05, 17.59, 27.69], [2.04, 14.85, 27.73], [4.07, 1.57, 27.82], [4.14, 19.45, 27.84], [2.24, 16.83, 27.72], [3.91, 3.46, 27.76], [2.26, 1.09, 27.9], [4.84, 4.1, 26.11], [1.39, 1.62, 26.31], [5.21, 20.21, 26.6], [1.36, 17.52, 26.2], [1.34, 3.52, 26.17], [5.1, 0.79, 26.42], [1.29, 19.37, 26.12], [4.94, 17.11, 25.96], [2.07, 9.53, 43.92], [3.79, 7.07, 43.36], [2.36, 4.35, 43.47], [3.75, 12.3, 43.41], [3.95, 8.85, 43.66], [2.23, 6.16, 43.53], [3.88, 14.05, 43.81], [2.16, 11.47, 43.53], [4.9, 14.86, 42.25], [1.25, 12.22, 42.1], [4.85, 9.54, 42.17], [1.23, 6.91, 42.1], [1.38, 14.16, 42.11], [4.88, 11.56, 42.09], [1.15, 8.81, 42.24], [4.88, 6.37, 42.05], [2.12, 9.59, 40.59], [3.98, 7.0, 40.47], [2.2, 4.25, 40.51], [3.96, 12.22, 40.48], [4.07, 8.93, 40.52], [2.17, 6.27, 40.5], [3.93, 14.12, 40.58], [2.14, 11.7, 40.48], [4.86, 14.91, 38.93], [1.28, 12.3, 38.93], [4.91, 9.56, 38.93], [1.27, 6.92, 38.93], [1.37, 14.24, 38.93], [4.9, 11.58, 38.93], [1.18, 8.82, 38.93], [4.87, 6.42, 38.93], [2.15, 9.61, 37.34], [4.0, 7.0, 37.34], [2.19, 4.26, 37.34], [3.99, 12.23, 37.34], [4.09, 8.94, 37.34], [2.19, 6.28, 37.34], [3.9, 14.12, 37.34], [2.15, 11.72, 37.34], [4.86, 14.91, 35.74], [1.28, 12.3, 35.74], [4.91, 9.56, 35.74], [1.27, 6.92, 35.74], [1.37, 14.24, 35.74], [4.9, 11.58, 35.74], [1.18, 8.82, 35.74], [4.87, 6.42, 35.74], [2.15, 9.61, 34.15], [4.0, 7.0, 34.15], [2.19, 4.26, 34.15], [3.99, 12.23, 34.15], [4.09, 8.94, 34.15], [2.19, 6.28, 34.15], [3.9, 14.12, 34.15], [2.15, 11.72, 34.15], [4.86, 14.91, 32.55], [1.28, 12.3, 32.55], [4.91, 9.56, 32.55], [1.27, 6.92, 32.55], [1.37, 14.24, 32.55], [4.9, 11.58, 32.55], [1.18, 8.82, 32.55], [4.87, 6.42, 32.55], [2.12, 9.58, 30.92], [4.0, 7.0, 30.96], [2.19, 4.28, 30.95], [3.95, 12.21, 30.99], [4.07, 8.94, 30.96], [2.18, 6.29, 30.97], [3.88, 14.12, 30.96], [2.13, 11.7, 30.98], [4.79, 14.88, 29.32], [1.19, 12.29, 29.47], [4.85, 9.54, 29.34], [1.27, 6.9, 29.37], [1.29, 14.22, 29.38], [4.82, 11.58, 29.39], [1.16, 8.83, 29.28], [4.87, 6.43, 29.39], [2.06, 9.58, 27.63], [4.01, 6.93, 27.74], [2.17, 4.21, 27.73], [3.82, 12.24, 27.85], [4.01, 8.9, 27.74], [2.2, 6.24, 27.82], [3.75, 14.12, 27.75], [2.03, 11.69, 27.84], [4.57, 14.97, 26.09], [0.85, 12.46, 26.67], [4.75, 9.73, 26.21], [1.24, 6.88, 26.31], [1.05, 14.2, 26.23], [4.75, 11.61, 26.33], [0.98, 8.89, 26.0], [4.96, 6.17, 26.29]], "largest_force_eV_per_A": 0.074}, "notes_on_the_results": {"warnings": ["Alone, the slab of CaGeN₂ has states deep in its gap, as a face that isn't fully reconstructed does. Its bare levels, the dipole and the work may therefore be far from a real surface's, and so may the line-up where the crystals hardly bond.", "The joined cell has rearranged, moving an atom of N in CaGeN₂ by 2.1 Å, and another search could end elsewhere."]}, "run_times": ["structure search with the learned potential PET-MAD and D3 (360 atoms): 1,160 s on 16 vCPUs (Intel Xeon).", "r²SCAN+rVV10 potentials and edges of a bulk crystal in our DFT code, 2 runs (8 atoms): 4 to 5 s each on 16 vCPUs (AMD EPYC).", "HSE06 band edges of a bulk crystal in our DFT code, 2 runs (8 atoms): 8 to 9 s each on 16 vCPUs (AMD EPYC, Intel Xeon).", "r²SCAN+rVV10 relaxation of a slab in our DFT code (360 atoms): 1,109 s on 60 vCPUs (Intel Xeon).", "r²SCAN+rVV10 single point of a slab in our DFT code (360 atoms): 417 s on 60 vCPUs (Intel Xeon).", "r²SCAN+rVV10 relaxation of a slab in our DFT code, 2 runs (168 to 192 atoms): 263 to 342 s each on 16 vCPUs (AMD EPYC).", "r²SCAN+rVV10 single point of a slab in our DFT code, 2 runs (168 to 192 atoms): 128 to 214 s each on 16 vCPUs (AMD EPYC, Intel Xeon)."]}